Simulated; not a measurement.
{"series": "Wet etching by F⁻, with 2 further water molecules: Si(OH)₃ bound to another Si through O", "what_changes": "the group that leaves", "about": "These values are gathered from the members' own records, and the series may have further members that aren't given here. A pair of members is compared in the methods that have both. The methods disagree on it if two put it in opposite orders, each by more than any stated margin, and it's otherwise too close to tell if one is within that margin. Signs are counted likewise. A percentage is null where the mean size is within the margin. Agreement between methods doesn't show that they're right.", "quantities": [{"quantity": "the free-energy barrier at 25 °C, in kJ/mol, as the largest rise from the separate reactants, their complex or an intermediate", "methods_and_checks": ["Each cluster is a free molecule, whose name gives the bond that breaks after a dash, or as atoms 1 and 2 of its SMILES, and one step's rate isn't a film's etch rate. The functionals' values are def2-TZVPD single points by PySCF 2.15.1, in SMD water unless another continuum is named, on B3LYP-D4's structures, which a learned potential proposed, and with B3LYP-D4's vibrations. Any CCSD(T) is Psi4 1.11's DLPNO, with MP2's correction to the basis limit and ωB97M-V's solvation. The separate reactants are the cluster alone, and the etchant with its waters, each at 1 mol/L but for water, which is pure. Every method's barrier is along the path whose top is the lowest found by ωB97M-V, though it may start from a minimum beside that path, and every method's highest free energy is on that same path, which needn't be the lowest by the other methods. These calculations missed their check against measurements. ωB97M-V's barriers are 13 kJ/mol (17%) off on average for molecules in water, and order 49 of 53 clearly different pairs rightly, but its differences are about as far off as the measured ones are large. Against films' etch rates it's 27 kJ/mol (30%) off for Si, Ge and their compounds, and 44 (54%) too low for metals' oxides. It orders only 24 of 35 clear pairs of films rightly, and wrongly makes nitride faster than silica in dilute HF, and Ge slower than Si in H₂O₂."], "members": [{"member": "Si(OH)₃–OSiH₃", "note": "Associative.", "ωB97M-V": 44.5, "PBE0-D3(BJ)": 51.3, "r²SCAN-D4": 45.9, "LC-ωPBE-D3(BJ)": 51.3, "CCSD(T)": 42.9, "ωB97M-V in C-PCM": 49.3}, {"member": "Si(OH)₃–OSi(OH)₃", "note": "Associative.", "ωB97M-V": 55.5, "PBE0-D3(BJ)": 65.9, "r²SCAN-D4": 60.4, "LC-ωPBE-D3(BJ)": 64.1, "CCSD(T)": 54.0, "ωB97M-V in C-PCM": 56.2}], "agreement": {"margin": 4.0, "all methods": {"on_each_member's_sign": {"agree": 2, "disagree": 0}, "on_each_pair's_order": {"agree": 1, "disagree": 0}}, "PBE0-D3(BJ) against ωB97M-V": {"on_each_member's_sign": {"agree": 2, "disagree": 0}, "on_each_pair's_order": {"agree": 1, "disagree": 0}, "mean_difference": 8.6, "mean_absolute_difference_as_percent_of_the_mean_size": 17.2, "mean_absolute_difference_in_changes_between_members_as_percent_of_their_mean_size": 32.7}, "r²SCAN-D4 against ωB97M-V": {"on_each_member's_sign": {"agree": 2, "disagree": 0}, "on_each_pair's_order": {"agree": 1, "disagree": 0}, "mean_difference": 3.15, "mean_absolute_difference_as_percent_of_the_mean_size": 6.3, "mean_absolute_difference_in_changes_between_members_as_percent_of_their_mean_size": 31.8}, "LC-ωPBE-D3(BJ) against ωB97M-V": {"on_each_member's_sign": {"agree": 2, "disagree": 0}, "on_each_pair's_order": {"agree": 1, "disagree": 0}, "mean_difference": 7.7, "mean_absolute_difference_as_percent_of_the_mean_size": 15.4, "mean_absolute_difference_in_changes_between_members_as_percent_of_their_mean_size": 16.4}, "CCSD(T) against ωB97M-V": {"on_each_member's_sign": {"agree": 2, "disagree": 0}, "on_each_pair's_order": {"agree": 1, "disagree": 0}, "mean_difference": -1.55, "mean_absolute_difference_as_percent_of_the_mean_size": 3.1, "mean_absolute_difference_in_changes_between_members_as_percent_of_their_mean_size": 0.9}, "ωB97M-V in C-PCM against ωB97M-V": {"on_each_member's_sign": {"agree": 2, "disagree": 0}, "on_each_pair's_order": {"agree": 1, "disagree": 0}, "mean_difference": 2.75, "mean_absolute_difference_as_percent_of_the_mean_size": 5.5, "mean_absolute_difference_in_changes_between_members_as_percent_of_their_mean_size": 37.3}}}, {"quantity": "the path's highest free energy above the separate reactants at 25 °C, in kJ/mol", "methods_and_checks": ["Each cluster is a free molecule, whose name gives the bond that breaks after a dash, or as atoms 1 and 2 of its SMILES, and one step's rate isn't a film's etch rate. The functionals' values are def2-TZVPD single points by PySCF 2.15.1, in SMD water unless another continuum is named, on B3LYP-D4's structures, which a learned potential proposed, and with B3LYP-D4's vibrations. Any CCSD(T) is Psi4 1.11's DLPNO, with MP2's correction to the basis limit and ωB97M-V's solvation. The separate reactants are the cluster alone, and the etchant with its waters, each at 1 mol/L but for water, which is pure. Every method's barrier is along the path whose top is the lowest found by ωB97M-V, though it may start from a minimum beside that path, and every method's highest free energy is on that same path, which needn't be the lowest by the other methods. These calculations missed their check against measurements. ωB97M-V's barriers are 13 kJ/mol (17%) off on average for molecules in water, and order 49 of 53 clearly different pairs rightly, but its differences are about as far off as the measured ones are large. Against films' etch rates it's 27 kJ/mol (30%) off for Si, Ge and their compounds, and 44 (54%) too low for metals' oxides. It orders only 24 of 35 clear pairs of films rightly, and wrongly makes nitride faster than silica in dilute HF, and Ge slower than Si in H₂O₂."], "members": [{"member": "Si(OH)₃–OSiH₃", "ωB97M-V": 41.1, "PBE0-D3(BJ)": 44.1, "r²SCAN-D4": 32.8, "LC-ωPBE-D3(BJ)": 51.3, "CCSD(T)": 41.6, "ωB97M-V in C-PCM": 40.3}, {"member": "Si(OH)₃–OSi(OH)₃", "ωB97M-V": 35.2, "PBE0-D3(BJ)": 38.2, "r²SCAN-D4": 28.0, "LC-ωPBE-D3(BJ)": 48.2, "CCSD(T)": 36.3, "ωB97M-V in C-PCM": 29.3}], "agreement": {"margin": 4.0, "all methods": {"on_each_member's_sign": {"agree": 2, "disagree": 0}, "on_each_pair's_order": {"agree": 0, "disagree": 0, "too_close_to_tell": 1}}, "PBE0-D3(BJ) against ωB97M-V": {"on_each_member's_sign": {"agree": 2, "disagree": 0}, "on_each_pair's_order": {"agree": 1, "disagree": 0}, "mean_difference": 3.0, "mean_absolute_difference_as_percent_of_the_mean_size": 7.9, "mean_absolute_difference_in_changes_between_members_as_percent_of_their_mean_size": 0.0}, "r²SCAN-D4 against ωB97M-V": {"on_each_member's_sign": {"agree": 2, "disagree": 0}, "on_each_pair's_order": {"agree": 1, "disagree": 0}, "mean_difference": -7.75, "mean_absolute_difference_as_percent_of_the_mean_size": 20.3, "mean_absolute_difference_in_changes_between_members_as_percent_of_their_mean_size": 18.6}, "LC-ωPBE-D3(BJ) against ωB97M-V": {"on_each_member's_sign": {"agree": 2, "disagree": 0}, "on_each_pair's_order": {"agree": 0, "disagree": 0, "too_close_to_tell": 1}, "mean_difference": 11.6, "mean_absolute_difference_as_percent_of_the_mean_size": 30.4, "mean_absolute_difference_in_changes_between_members_as_percent_of_their_mean_size": 47.5}, "CCSD(T) against ωB97M-V": {"on_each_member's_sign": {"agree": 2, "disagree": 0}, "on_each_pair's_order": {"agree": 1, "disagree": 0}, "mean_difference": 0.8, "mean_absolute_difference_as_percent_of_the_mean_size": 2.1, "mean_absolute_difference_in_changes_between_members_as_percent_of_their_mean_size": 10.2}, "ωB97M-V in C-PCM against ωB97M-V": {"on_each_member's_sign": {"agree": 2, "disagree": 0}, "on_each_pair's_order": {"agree": 1, "disagree": 0}, "mean_difference": -3.35, "mean_absolute_difference_as_percent_of_the_mean_size": 8.8, "mean_absolute_difference_in_changes_between_members_as_percent_of_their_mean_size": 86.4}}}]}